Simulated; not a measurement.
{"series": "added Cl, on bare GaN(10-10)", "what_changes": "the coverage", "about": "These values are gathered from the members' own records, and the series may have further members that aren't given here. A pair of members is compared in the methods that have both. The methods disagree on it if two put it in opposite orders, each by more than any stated margin, and it's otherwise too close to tell if one is within that margin. Signs are counted likewise. A percentage is null where the mean size is within the margin. Agreement between methods doesn't show that they're right.", "quantities": [{"quantity": "the mean energy of 1/2 Cl₂(g) → Cl(surface), in eV", "methods_and_checks": ["r²SCAN+rVV10, on the lowest structures that a search on learned potentials and DFT's relaxations found. A mean or a change counts from the starting surface. RPBE, rev-vdW-DF2 and HSE06 are single points on the r²SCAN+rVV10 structures and lattice, and of those only rev-vdW-DF2 has dispersion. The cell keeps the untreated lattice, so a modified layer can be strained. Energies have no zero-point, thermal or spin–orbit terms, and none is a barrier. These values haven't been checked against measurements."], "members": [{"member": "2.0 per nm², or 1/3 for each (1×1) cell of the unreconstructed face", "note": "The added atoms lie on the surface, and break none of its back bonds.", "r²SCAN+rVV10": -1.75, "RPBE": -1.16, "rev-vdW-DF2": -1.36, "HSE06": -1.44}, {"member": "4.1 per nm², or 2/3 for each (1×1) cell of the unreconstructed face", "note": "The added atoms lie on the surface, and break none of its back bonds.", "r²SCAN+rVV10": -1.61, "RPBE": -1.1, "rev-vdW-DF2": -1.45, "HSE06": -1.36}, {"member": "6.1 per nm², or 1 for each (1×1) cell of the unreconstructed face", "note": "Back bonds broken in the cell: 6. Added atoms that lie beneath a neighbour: 0. Atoms other than H, N, O, S and halogens that lie over 1.2 Å from the starting places that they best match: 1 Ga (up to 1.2 Å). New bonds among the surface's own atoms: 1 Ga–Ga, 2 N–N and 2 Ga–N. DFT also reached a lower structure, which doesn't count, as N₂ had come off it. The lowest that doesn't count lies 0.24 eV a cell below this one (2% of the first reaction's size). Formed, and still on the surface: 1 N₃.", "r²SCAN+rVV10": -1.81, "RPBE": -1.4, "rev-vdW-DF2": -1.65, "HSE06": -1.58}, {"member": "8.1 per nm², or 4/3 for each (1×1) cell of the unreconstructed face", "note": "Back bonds broken in the cell: 7. Added atoms that lie beneath a neighbour: 0. Atoms other than H, N, O, S and halogens that lie over 1.2 Å from the starting places that they best match: 2 Ga (up to 1.3 Å). New bonds among the surface's own atoms: 2 N–N and 3 Ga–N. Formed, and still on the surface: 1 N₃.", "r²SCAN+rVV10": -1.74, "RPBE": -1.22, "rev-vdW-DF2": -1.54, "HSE06": -1.48}, {"member": "12.2 per nm², or 2 for each (1×1) cell of the unreconstructed face", "note": "Back bonds broken in the cell: 16. Added atoms that lie beneath a neighbour: 0. Atoms other than H, N, O, S and halogens that lie over 1.2 Å from the starting places that they best match: 5 Ga (up to 3.4 Å; 4 lifted by over 1.5 Å, and at most 2.4). New bonds among the surface's own atoms: 5 Ga–N and 3 N–N. Formed, and still on the surface: 1 N₂ and 1 N₃.", "r²SCAN+rVV10": -1.49, "RPBE": -0.99, "rev-vdW-DF2": -1.33, "HSE06": -1.22}], "agreement": {"margin": 0.03, "all methods": {"on_each_member's_sign": {"agree": 5, "disagree": 0}, "on_each_pair's_order": {"agree": 7, "disagree": 1, "too_close_to_tell": 2}}, "RPBE against r²SCAN+rVV10": {"on_each_member's_sign": {"agree": 5, "disagree": 0}, "on_each_pair's_order": {"agree": 9, "disagree": 0, "too_close_to_tell": 1}, "mean_difference": 0.506, "mean_absolute_difference_as_percent_of_the_mean_size": 30.1, "mean_absolute_difference_in_changes_between_members_as_percent_of_their_mean_size": 48.7}, "rev-vdW-DF2 against r²SCAN+rVV10": {"on_each_member's_sign": {"agree": 5, "disagree": 0}, "on_each_pair's_order": {"agree": 7, "disagree": 1, "too_close_to_tell": 2}, "mean_difference": 0.214, "mean_absolute_difference_as_percent_of_the_mean_size": 12.7, "mean_absolute_difference_in_changes_between_members_as_percent_of_their_mean_size": 64.1}, "HSE06 against r²SCAN+rVV10": {"on_each_member's_sign": {"agree": 5, "disagree": 0}, "on_each_pair's_order": {"agree": 9, "disagree": 0, "too_close_to_tell": 1}, "mean_difference": 0.264, "mean_absolute_difference_as_percent_of_the_mean_size": 15.7, "mean_absolute_difference_in_changes_between_members_as_percent_of_their_mean_size": 23.1}}}, {"quantity": "the rise of the vacuum level over the slab's inside, in eV", "methods_and_checks": [{"for": ["2.0 per nm², or 1/3 for each (1×1) cell of the unreconstructed face", "4.1 per nm², or 2/3 for each (1×1) cell of the unreconstructed face"], "about": "r²SCAN+rVV10, on the lowest structures that a search on learned potentials and DFT's relaxations found. A mean or a change counts from the starting surface. RPBE, rev-vdW-DF2 and HSE06 are single points on the r²SCAN+rVV10 structures and lattice, and of those only rev-vdW-DF2 has dispersion. The cell keeps the untreated lattice, so a modified layer can be strained. Energies have no zero-point, thermal or spin–orbit terms, and none is a barrier. These values haven't been checked against measurements."}, {"for": ["6.1 per nm², or 1 for each (1×1) cell of the unreconstructed face", "8.1 per nm², or 4/3 for each (1×1) cell of the unreconstructed face", "12.2 per nm², or 2 for each (1×1) cell of the unreconstructed face"], "about": "r²SCAN+rVV10, on the lowest structures that a search on learned potentials and DFT's relaxations found. A mean or a change counts from the starting surface. RPBE, rev-vdW-DF2 and HSE06 are single points on the r²SCAN+rVV10 structures and lattice, and of those only rev-vdW-DF2 has dispersion. The cell keeps the untreated lattice, so a modified layer can be strained. Energies have no zero-point, thermal or spin–orbit terms, and none is a barrier. These values haven't been checked against measurements. A rebuilt layer's shift of levels depends on the structure that its search ended in, which all the methods share. In 76 such layers a second search moved it by a mean 22% (0.24 eV) in r²SCAN+rVV10, and by up to 2 eV, with a change of sign. It moved 78 plain overlayers' shifts by a mean 4%, and seven of those by 0.05 to 0.5 eV."}], "members": [{"member": "2.0 per nm², or 1/3 for each (1×1) cell of the unreconstructed face", "r²SCAN+rVV10": 0.96, "RPBE": 1.03, "rev-vdW-DF2": 0.95, "HSE06": 1.02}, {"member": "4.1 per nm², or 2/3 for each (1×1) cell of the unreconstructed face", "r²SCAN+rVV10": 0.92, "RPBE": 0.94, "rev-vdW-DF2": 0.83, "HSE06": 1.02}, {"member": "6.1 per nm², or 1 for each (1×1) cell of the unreconstructed face", "r²SCAN+rVV10": 1.81, "RPBE": 1.84, "rev-vdW-DF2": 1.67, "HSE06": 1.95}, {"member": "8.1 per nm², or 4/3 for each (1×1) cell of the unreconstructed face", "r²SCAN+rVV10": 2.39, "RPBE": 2.39, "rev-vdW-DF2": 2.2, "HSE06": 2.57}, {"member": "12.2 per nm², or 2 for each (1×1) cell of the unreconstructed face", "r²SCAN+rVV10": 1.78, "RPBE": 1.78, "rev-vdW-DF2": 1.61, "HSE06": 1.98}], "agreement": {"margin": 0.03, "all methods": {"on_each_member's_sign": {"agree": 5, "disagree": 0}, "on_each_pair's_order": {"agree": 8, "disagree": 0, "too_close_to_tell": 2}}, "RPBE against r²SCAN+rVV10": {"on_each_member's_sign": {"agree": 5, "disagree": 0}, "on_each_pair's_order": {"agree": 9, "disagree": 0, "too_close_to_tell": 1}, "mean_difference": 0.024, "mean_absolute_difference_as_percent_of_the_mean_size": 1.5, "mean_absolute_difference_in_changes_between_members_as_percent_of_their_mean_size": 4.5}, "rev-vdW-DF2 against r²SCAN+rVV10": {"on_each_member's_sign": {"agree": 5, "disagree": 0}, "on_each_pair's_order": {"agree": 9, "disagree": 0, "too_close_to_tell": 1}, "mean_difference": -0.12, "mean_absolute_difference_as_percent_of_the_mean_size": 7.6, "mean_absolute_difference_in_changes_between_members_as_percent_of_their_mean_size": 11.6}, "HSE06 against r²SCAN+rVV10": {"on_each_member's_sign": {"agree": 5, "disagree": 0}, "on_each_pair's_order": {"agree": 8, "disagree": 0, "too_close_to_tell": 2}, "mean_difference": 0.136, "mean_absolute_difference_as_percent_of_the_mean_size": 8.7, "mean_absolute_difference_in_changes_between_members_as_percent_of_their_mean_size": 9.5}}}, {"quantity": "the energy to take off GaCl₃(g), in eV", "methods_and_checks": ["r²SCAN+rVV10. Each value is one local removal from the lowest structure that a search found, with ligands from within 5 Å. What stays behind was only relaxed, so a value is an upper bound, and can jump by several eV between members with the atom that was within reach and how well its hole heals. All the methods share those structures, so their agreement doesn't make such a jump a trend in etching. None has been checked against a measurement. RPBE, rev-vdW-DF2 and HSE06 are single points on the r²SCAN+rVV10 structures and lattice, and of those only rev-vdW-DF2 has dispersion. The cell keeps the untreated lattice, so a modified layer can be strained. Energies have no zero-point, thermal or spin–orbit terms, and none is a barrier."], "members": [{"member": "4.1 per nm², or 2/3 for each (1×1) cell of the unreconstructed face", "note": "Bonds cut: 3 Ga–N, 2 Cl–N and 1 Ga–Cl. It had none of its 3 ligands, and took 3 from other atoms.", "r²SCAN+rVV10": 5.9, "RPBE": 3.85, "rev-vdW-DF2": 5.47, "HSE06": 5.34}, {"member": "6.1 per nm², or 1 for each (1×1) cell of the unreconstructed face", "note": "Bonds cut: 3 Ga–N and 2 Ga–Cl. It had 1 of its 3 ligands, and took 2 from other atoms.", "r²SCAN+rVV10": 4.53, "RPBE": 2.39, "rev-vdW-DF2": 4.0, "HSE06": 3.56}, {"member": "8.1 per nm², or 4/3 for each (1×1) cell of the unreconstructed face", "note": "Bonds cut: 3 Ga–N and 2 Ga–Cl. It had 1 of its 3 ligands, and took 2 from other atoms.", "r²SCAN+rVV10": 3.01, "RPBE": 0.81, "rev-vdW-DF2": 2.54, "HSE06": 2.03}, {"member": "12.2 per nm², or 2 for each (1×1) cell of the unreconstructed face", "note": "Bonds cut: 1 Ga–N and 4 Ga–Cl. It had 3 of its 3 ligands, but by the net change it left 2 of those behind, and took 2 from other atoms.", "r²SCAN+rVV10": 2.02, "RPBE": -0.55, "rev-vdW-DF2": 1.61, "HSE06": 0.77}], "agreement": {"margin": 0.03, "all methods": {"on_each_member's_sign": {"agree": 3, "disagree": 1}, "on_each_pair's_order": {"agree": 6, "disagree": 0}}, "RPBE against r²SCAN+rVV10": {"on_each_member's_sign": {"agree": 3, "disagree": 1}, "on_each_pair's_order": {"agree": 6, "disagree": 0}, "mean_difference": -2.24, "mean_absolute_difference_as_percent_of_the_mean_size": 58.0, "mean_absolute_difference_in_changes_between_members_as_percent_of_their_mean_size": 12.3}, "rev-vdW-DF2 against r²SCAN+rVV10": {"on_each_member's_sign": {"agree": 4, "disagree": 0}, "on_each_pair's_order": {"agree": 6, "disagree": 0}, "mean_difference": -0.46, "mean_absolute_difference_as_percent_of_the_mean_size": 11.9, "mean_absolute_difference_in_changes_between_members_as_percent_of_their_mean_size": 3.0}, "HSE06 against r²SCAN+rVV10": {"on_each_member's_sign": {"agree": 4, "disagree": 0}, "on_each_pair's_order": {"agree": 6, "disagree": 0}, "mean_difference": -0.94, "mean_absolute_difference_as_percent_of_the_mean_size": 24.3, "mean_absolute_difference_in_changes_between_members_as_percent_of_their_mean_size": 15.8}}}, {"quantity": "the mean energy of 1/2 Cl₂(g) → Cl(surface), with the RPA, in eV", "methods_and_checks": ["r²SCAN+rVV10, as for the other mean energy. The RPA is exact exchange and the random-phase approximation's correlation on PBEsol's orbitals, in the DFT code, as single points without spin on the r²SCAN+rVV10 structures, and rSE adds renormalised single excitations. The slabs have one shifted k-point, or 2×2 where that needed a large correction, and 10 Å or more of vacuum, and the response a cutoff of 200 eV, with the DFT code's own corrections for the mesh and that cutoff. A 2×2 mesh moved three such energies by at most 2%, and six with large corrections by 1 to 22% (about 0.02 eV at most). 400 eV moved three on Si(100) by about 1%. These values haven't been checked against measurements."], "members": [{"member": "4.1 per nm², or 2/3 for each (1×1) cell of the unreconstructed face", "r²SCAN+rVV10": -1.61, "RPA": -1.47, "RPA+rSE": -1.51}, {"member": "6.1 per nm², or 1 for each (1×1) cell of the unreconstructed face", "r²SCAN+rVV10": -1.81, "RPA": -1.6, "RPA+rSE": -1.61}, {"member": "8.1 per nm², or 4/3 for each (1×1) cell of the unreconstructed face", "r²SCAN+rVV10": -1.74, "RPA": -1.55, "RPA+rSE": -1.59}, {"member": "12.2 per nm², or 2 for each (1×1) cell of the unreconstructed face", "r²SCAN+rVV10": -1.49, "RPA": -1.3, "RPA+rSE": -1.37}], "agreement": {"margin": 0.03, "all methods": {"on_each_member's_sign": {"agree": 4, "disagree": 0}, "on_each_pair's_order": {"agree": 5, "disagree": 0, "too_close_to_tell": 1}}, "RPA against r²SCAN+rVV10": {"on_each_member's_sign": {"agree": 4, "disagree": 0}, "on_each_pair's_order": {"agree": 6, "disagree": 0}, "mean_difference": 0.182, "mean_absolute_difference_as_percent_of_the_mean_size": 11.0, "mean_absolute_difference_in_changes_between_members_as_percent_of_their_mean_size": 19.3}, "RPA+rSE against r²SCAN+rVV10": {"on_each_member's_sign": {"agree": 4, "disagree": 0}, "on_each_pair's_order": {"agree": 5, "disagree": 0, "too_close_to_tell": 1}, "mean_difference": 0.142, "mean_absolute_difference_as_percent_of_the_mean_size": 8.6, "mean_absolute_difference_in_changes_between_members_as_percent_of_their_mean_size": 30.3}}}]}